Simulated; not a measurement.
{"subject": "Diffusion of Cu in place of Al, with one Al vacancy, along the Σ5 (310)[001] symmetric tilt boundary of Al3Sc (L12)", "series": ["Vacancies, alone or with a guest, diffusing along the Σ5 (310)[001] symmetric tilt boundary of Al3Sc (L12), in which the moving element changes", "Diffusion of Cu in place of Al, with one Al vacancy, along grain boundaries of Al3Sc (L12), in which the boundary changes"], "method": "Plane-wave PAW r²SCAN, at a cutoff of 450 eV, with no spin–orbit coupling, zero-point energy, tunnelling or entropy. The periodic cell has 176 sites and one defect, 8.2 Å from its images. Its size is fixed, as are the atoms at its second boundary, 14.6 Å away. The perfect crystal's cell has 108 sites, and meshes that are about as dense. A learned potential proposed the defect's forms and the hops between them, some of several atoms at once, within about 4.5 Å of the boundary. An optimiser of ours then relaxed on r²SCAN's forces the forms that might be lowest, and the forms and saddles of the lowest routes, aiming at 0.03 eV/Å, on 4 k-points and with a Gaussian smearing of 0.25 eV. Those runs had no spin. It passed by those of the host's hops that the potential, corrected by the case's DFT results, put about 0.3 eV or more under their route's top. Hops in which atoms pass from site to site in a ring round the cell, or that take an antisite about half its width from the rest of the defect, were left out. Each relaxed hop was traced from end to end, in steps that move no atom by more than about 1 Å, so a short one may have no points but its ends and its top. No frequencies were calculated. Each energy is a single point on 19 k-points, with a search for lower electronic states, extrapolated from a smearing of 0.15 eV. There the program solves a few k-points and interpolates to the rest, and the search's trials take a coarser mesh. The other methods are such single points on r²SCAN's deciding structures, on 19 k-points, scaled to their own volume of Al3Sc: PBEsol (360 eV, lengths × 0.9961) and RPBE (360 eV, lengths × 1.0128). Lengths, charges and moments are r²SCAN's. A route is a chain of hops that carries Cu on without end, at least partly along the named direction, and its migration barrier is its highest point over that defect's lowest form. A guest and its vacancy or extra atom travel together, within about half the cell's width, so routes on which they part are left out. Of the host's atoms only Al was sent from site to site, so forms and routes with antisites weren't sought, though any that turned up count. They could raise or lower the barrier. Each migration barrier counts from the lowest state in its own cell, so where the boundary binds the mover it can have a higher one than the crystal and still carry more.", "known_errors": "In random cases without a gap, a second search, twice as hard and on another potential, changed the easiest direction's value by 0.03 eV on average (2% of the mean value), and by over 0.1 eV in 4 of 32, and the other direction's by 0.02 eV on average (1% of the mean value), and by over 0.1 eV in 3 of 32. In tests, mostly of metals' grain boundaries, a new search in a cell of about twice the area changed the easiest direction's value by 0.15 eV on average (8% of the mean value), and by over 0.1 eV in 7 of 12, and the other direction's by 0.13 eV on average (6% of the mean value), and by over 0.1 eV in 3 of 11. One ordered boundary or interface at 0 K isn't a real one, which is more disordered and has many routes. ", "lab_check": "Too few measurements could be compared to pass or fail our migration barriers in conducting compounds. The mean error of r²SCAN was 1.56 eV for 3 loosely measured activation energies of guests in films of TiN (205% of their size, with all of ours too high). Such measurements disagree widely, and a film may have open gaps between its grains.", "clean_boundary": {"method": "r²SCAN", "crystal": "L12", "sigma": 5, "disorientation_deg": 36.87, "energy_J_m2": 0.948, "excess_volume_A": 0.36, "work_of_separation_J_m2": 2.34, "roomiest_hole_radius_A": 2.33, "roomiest_hole_radius_in_the_bulk_A": 2.04, "repeat_in_coincidence_cells": 1, "found_by": "A search of 14,203 trials on interatomic potentials, ranked by the learned PET-MAD, varied the grains' slide, the boundary's number of atoms and its repeat, at the crystal's composition. r²SCAN relaxed the lowest candidates, and this is the lowest of those that ended soundly, or the simplest that ties with it."}, "in_the_perfect_crystal": [{"defect": "Cu in place of Al, with one Al vacancy", "searched": {"PET-MAD": {"starts": 30, "forms": 12, "paths": 37}, "r²SCAN": {"forms": 12, "paths": 7, "further_tops_looked_at": 4}}, "forms": [{"form": "A", "Cu": {"neighbours_A": {"Al": [2.81, 2.82, 2.82, 2.82, 2.82, 2.82, 2.83, 2.83], "Sc": [2.92, 2.92, 2.92, 2.92]}, "next_atom_beyond_those_A": 4.08, "Voronoi_volume_A3": 16.4, "from_the_nearest_Al_site_A": 0.0, "Bader_charge_e": -0.93}, "emptiest_Al_site_before_it_was_emptied": {"neighbours_A": {"Sc": [2.89, 2.89, 2.89, 2.89], "Al": [2.89, 2.89, 2.89, 2.89, 2.89, 2.89, 2.89, 2.89]}, "next_atom_beyond_those_A": 4.09, "Voronoi_volume_A3": 17.1}, "nearest_atom_to_that_site_now_A": 2.86, "Cu_to_that_A": 7.64, "over_the_lowest_form_eV": {"r²SCAN": 0.0}}, {"form": "B", "Cu": {"neighbours_A": {"Al": [2.82, 2.82, 2.82, 2.82, 2.82, 2.82, 2.82, 2.83], "Sc": [2.91, 2.92, 2.92, 2.92]}, "next_atom_beyond_those_A": 4.08, "Voronoi_volume_A3": 16.4, "from_the_nearest_Al_site_A": 0.0, "Bader_charge_e": -0.93}, "emptiest_Al_site_before_it_was_emptied": {"neighbours_A": {"Sc": [2.89, 2.89, 2.89, 2.89], "Al": [2.89, 2.89, 2.89, 2.89, 2.89, 2.89, 2.89, 2.89]}, "next_atom_beyond_those_A": 4.09, "Voronoi_volume_A3": 17.1}, "nearest_atom_to_that_site_now_A": 2.86, "Cu_to_that_A": 7.08, "over_the_lowest_form_eV": {"r²SCAN": 0.0}}, {"form": "C", "Cu": {"neighbours_A": {"Al": [2.81, 2.81, 2.81, 2.81, 2.82, 2.83, 2.83, 2.85], "Sc": [2.91, 2.91, 2.91, 2.92]}, "next_atom_beyond_those_A": 4.07, "Voronoi_volume_A3": 16.4, "from_the_nearest_Al_site_A": 0.01, "Bader_charge_e": -0.94}, "emptiest_Al_site_before_it_was_emptied": {"neighbours_A": {"Sc": [2.89, 2.89, 2.89, 2.89], "Al": [2.89, 2.89, 2.89, 2.89, 2.89, 2.89, 2.89, 2.89]}, "next_atom_beyond_those_A": 4.09, "Voronoi_volume_A3": 17.1}, "nearest_atom_to_that_site_now_A": 2.85, "Cu_to_that_A": 5.01, "over_the_lowest_form_eV": {"r²SCAN": 0.04}}, {"form": "D", "Cu": {"neighbours_A": {"Al": [2.79, 2.79, 2.79, 2.79, 2.84, 2.85, 2.85, 2.86], "Sc": [2.91, 2.91, 2.91, 2.91]}, "next_atom_beyond_those_A": 4.03, "Voronoi_volume_A3": 16.3, "from_the_nearest_Al_site_A": 0.05, "Bader_charge_e": -0.94}, "emptiest_Al_site_before_it_was_emptied": {"neighbours_A": {"Sc": [2.89, 2.89, 2.89, 2.89], "Al": [2.89, 2.89, 2.89, 2.89, 2.89, 2.89, 2.89, 2.89]}, "next_atom_beyond_those_A": 4.09, "Voronoi_volume_A3": 17.1}, "nearest_atom_to_that_site_now_A": 2.86, "Cu_to_that_A": 4.13, "over_the_lowest_form_eV": {"r²SCAN": 0.06}}, {"form": "E", "Cu": {"neighbours_A": {"Al": [2.72, 2.76, 2.76, 2.78, 2.85, 2.85, 2.86], "Sc": [2.87, 2.87, 2.94, 2.94]}, "next_atom_beyond_those_A": 4.0, "Voronoi_volume_A3": 17.3, "from_the_nearest_Al_site_A": 0.12, "Bader_charge_e": -0.99}, "emptiest_Al_site_before_it_was_emptied": {"neighbours_A": {"Sc": [2.89, 2.89, 2.89, 2.89], "Al": [2.89, 2.89, 2.89, 2.89, 2.89, 2.89, 2.89, 2.89]}, "next_atom_beyond_those_A": 4.09, "Voronoi_volume_A3": 17.1}, "nearest_atom_to_that_site_now_A": 2.8, "Cu_to_that_A": 3.0, "over_the_lowest_form_eV": {"r²SCAN": 0.16}}], "main_hops": [{"hop": 1, "between_forms": ["one that isn't listed", "A"], "atoms_that_move_A": [["Al", 2.82]], "Al_at_the_top": {"neighbours_A": {"Al": [2.54, 2.55, 2.94, 2.95], "Sc": [2.78, 2.78]}, "next_atom_beyond_those_A": 3.43, "Voronoi_volume_A3": 21.7, "Bader_charge_e": -0.71}, "top_over_the_lowest_form_eV": {"r²SCAN": 1.05}}, {"hop": 2, "between_forms": ["D", "one that isn't listed"], "atoms_that_move_A": [["Al", 2.83]], "Al_at_the_top": {"neighbours_A": {"Al": [2.54, 2.54, 2.94, 2.95], "Sc": [2.77, 2.77]}, "next_atom_beyond_those_A": 3.43, "Voronoi_volume_A3": 21.6, "Bader_charge_e": -0.73}, "top_over_the_lowest_form_eV": {"r²SCAN": 1.1}}, {"hop": 3, "between_forms": ["E", "E"], "atoms_that_move_A": [["Cu", 3.12]], "Cu_at_the_top": {"neighbours_A": {"Al": [2.37, 2.37, 2.63, 2.63], "Sc": [2.91, 2.91]}, "next_atom_beyond_those_A": 3.59, "Voronoi_volume_A3": 20.4, "Bader_charge_e": -1.41}, "top_over_its_two_ends_eV": {"r²SCAN": [0.95, 0.95]}, "top_over_the_lowest_form_eV": {"r²SCAN": 1.11}}, {"hop": 4, "between_forms": ["D", "E"], "atoms_that_move_A": [["Al", 2.84]], "Al_at_the_top": {"neighbours_A": {"Al": [2.51, 2.51, 2.79], "Sc": [2.82, 2.82], "Cu": [2.98]}, "next_atom_beyond_those_A": 3.5, "Voronoi_volume_A3": 21.5, "Bader_charge_e": -0.73}, "top_over_its_two_ends_eV": {"r²SCAN": [1.09, 0.99]}, "top_over_the_lowest_form_eV": {"r²SCAN": 1.15}}], "lowest_route_in_any_direction": {"hops_in_a_repeat": 16, "repeat_A": 4.09, "highest_hop": 4, "migration_barrier_eV": {"r²SCAN": 1.15, "PBEsol": 1.16, "RPBE": 1.01}}}], "at_the_boundary": [{"defect": "Cu in place of Al, with one Al vacancy", "searched": {"PET-MAD": {"starts": 292, "forms": 293, "paths": 539}, "r²SCAN": {"forms": 33, "paths": 20, "further_tops_looked_at": 5}}, "forms": [{"form": "A", "Cu": {"height_A": 0.97, "neighbours_A": {"Al": [2.56, 2.61, 2.62, 2.62, 2.65, 2.66, 2.72, 2.72], "Sc": [3.06, 3.06]}, "next_atom_beyond_those_A": 3.8, "Voronoi_volume_A3": 15.6, "from_the_nearest_Al_site_A": 0.12}, "emptiest_Al_site_before_it_was_emptied": {"height_A": 0.86, "neighbours_A": {"Al": [2.65, 2.7, 2.72, 2.72, 2.72, 2.76, 2.82, 2.82], "Sc": [3.01, 3.01]}, "next_atom_beyond_those_A": 3.91, "Voronoi_volume_A3": 16.8}, "nearest_atom_to_that_site_now_A": 2.54, "Cu_to_that_A": 4.09, "over_the_lowest_form_eV": {"r²SCAN": 0.0}}, {"form": "B", "Cu": {"height_A": 0.41, "neighbours_A": {"Al": [2.37, 2.39, 2.49, 2.49, 2.6, 2.61, 2.93], "Sc": [2.59]}, "next_atom_beyond_those_A": 3.5, "Voronoi_volume_A3": 15.3, "from_the_nearest_Al_site_A": 2.13}, "emptiest_Al_site_before_it_was_emptied": {"height_A": 0.86, "neighbours_A": {"Al": [2.65, 2.7, 2.72, 2.72, 2.72, 2.76, 2.82, 2.82], "Sc": [3.01, 3.01]}, "next_atom_beyond_those_A": 3.91, "Voronoi_volume_A3": 16.8}, "nearest_atom_to_that_site_now_A": 2.47, "Cu_to_that_A": 2.47, "over_the_lowest_form_eV": {"r²SCAN": 0.75}}, {"form": "C", "Cu": {"height_A": 2.97, "neighbours_A": {"Al": [2.54, 2.62, 2.75, 2.77, 2.77, 2.78, 2.97, 2.97], "Sc": [2.9, 2.9, 3.11, 3.11]}, "next_atom_beyond_those_A": 4.01, "Voronoi_volume_A3": 16.1, "from_the_nearest_Al_site_A": 0.06}, "emptiest_Al_site_before_it_was_emptied": {"height_A": 0.55, "neighbours_A": {"Al": [2.72, 2.74, 2.74, 2.74, 2.75, 2.75, 2.76], "Sc": [2.89, 2.9, 2.9]}, "next_atom_beyond_those_A": 3.92, "Voronoi_volume_A3": 16.5}, "nearest_atom_to_that_site_now_A": 2.58, "Cu_to_that_A": 4.94, "over_the_lowest_form_eV": {"r²SCAN": 1.58}}, {"form": "D", "Cu": {"height_A": 0.48, "neighbours_A": {"Al": [2.57, 2.59, 2.59, 2.62, 2.62, 2.65], "Sc": [2.89, 3.0, 3.0]}, "next_atom_beyond_those_A": 3.84, "Voronoi_volume_A3": 17.1, "from_the_nearest_Al_site_A": 0.15}, "emptiest_Al_site_before_it_was_emptied": {"height_A": 2.92, "neighbours_A": {"Al": [2.72, 2.72, 2.87, 2.87, 2.88, 2.9, 2.91, 2.91], "Sc": [2.91, 2.91, 3.05, 3.05]}, "next_atom_beyond_those_A": 3.95, "Voronoi_volume_A3": 17.1}, "nearest_atom_to_that_site_now_A": 2.51, "Cu_to_that_A": 2.85, "over_the_lowest_form_eV": {"r²SCAN": 1.71}}, {"form": "E", "Cu": {"height_A": 2.97, "neighbours_A": {"Al": [2.55, 2.75, 2.79, 2.81, 2.82, 2.83, 2.83], "Sc": [2.89, 2.89, 3.14, 3.14]}, "next_atom_beyond_those_A": 3.98, "Voronoi_volume_A3": 17.7, "from_the_nearest_Al_site_A": 0.05}, "emptiest_Al_site_before_it_was_emptied": {"height_A": 0.55, "neighbours_A": {"Al": [2.72, 2.74, 2.74, 2.74, 2.75, 2.75, 2.76], "Sc": [2.89, 2.9, 2.9]}, "next_atom_beyond_those_A": 3.92, "Voronoi_volume_A3": 16.5}, "nearest_atom_to_that_site_now_A": 2.61, "Cu_to_that_A": 2.76, "over_the_lowest_form_eV": {"r²SCAN": 1.72}}, {"form": "F", "Cu": {"height_A": 2.95, "neighbours_A": {"Al": [2.59, 2.67, 2.72, 2.73, 2.8, 2.82, 2.87, 2.87], "Sc": [2.92, 2.93, 3.1, 3.1]}, "next_atom_beyond_those_A": 3.96, "Voronoi_volume_A3": 16.1, "from_the_nearest_Al_site_A": 0.03}, "emptiest_Al_site_before_it_was_emptied": {"height_A": 2.92, "neighbours_A": {"Al": [2.72, 2.72, 2.87, 2.87, 2.88, 2.9, 2.91, 2.91], "Sc": [2.91, 2.91, 3.05, 3.05]}, "next_atom_beyond_those_A": 3.95, "Voronoi_volume_A3": 17.1}, "nearest_atom_to_that_site_now_A": 2.35, "Cu_to_that_A": 4.09, "over_the_lowest_form_eV": {"r²SCAN": 1.96}}], "main_hops": [{"hop": 1, "between_forms": ["A", "B"], "atoms_that_move_A": [["Cu", 2.52]], "Cu_at_the_top": {"height_A": 0.12, "neighbours_A": {"Al": [2.35, 2.38, 2.47, 2.52, 2.77], "Sc": [2.54]}, "next_atom_beyond_those_A": 3.26, "Voronoi_volume_A3": 16.8}, "top_over_its_two_ends_eV": {"r²SCAN": [1.3, 0.55]}, "top_over_the_lowest_form_eV": {"r²SCAN": 1.3}}, {"hop": 2, "between_forms": ["one that isn't listed", "D"], "atoms_that_move_A": [["Al", 2.69]], "Al_at_the_top": {"height_A": 2.43, "neighbours_A": {"Cu": [2.38], "Al": [2.63, 2.8], "Sc": [2.79, 2.88]}, "next_atom_beyond_those_A": 3.16, "Voronoi_volume_A3": 21.3}, "top_over_the_lowest_form_eV": {"r²SCAN": 2.34}}, {"hop": 3, "between_forms": ["D", "E"], "atoms_that_move_A": [["Cu", 2.88]], "Cu_at_the_top": {"height_A": 1.53, "neighbours_A": {"Al": [2.49, 2.49, 2.74, 2.97], "Sc": [2.77, 2.77]}, "next_atom_beyond_those_A": 3.21, "Voronoi_volume_A3": 19.9}, "top_over_its_two_ends_eV": {"r²SCAN": [0.63, 0.63]}, "top_over_the_lowest_form_eV": {"r²SCAN": 2.35}}, {"hop": 4, "between_forms": ["C", "F"], "atoms_that_move_A": [["Al", 2.4]], "Al_at_the_top": {"height_A": 1.62, "neighbours_A": {"Al": [2.57, 2.57, 2.91, 2.96, 3.18], "Sc": [2.81, 2.81]}, "next_atom_beyond_those_A": 3.55, "Voronoi_volume_A3": 20.9}, "top_over_its_two_ends_eV": {"r²SCAN": [0.78, 0.4]}, "top_over_the_lowest_form_eV": {"r²SCAN": 2.36}}], "lowest_route_along_[001]": {"hops_in_a_repeat": 6, "repeat_A": {"[001]": 4.09, "[1-30]": 0.0}, "highest_hop": 1, "migration_barrier_eV": {"r²SCAN": 1.3, "PBEsol": 1.21, "RPBE": 1.12}}, "lowest_route_along_[1-30]": {"hops_in_a_repeat": 36, "repeat_A": {"[001]": 4.09, "[1-30]": 12.92}, "highest_hop": 4, "migration_barrier_eV": {"r²SCAN": 2.36, "PBEsol": 2.21, "RPBE": 2.01}}}], "result": {"in the perfect crystal": {"migration_barrier_eV": {"r²SCAN": 1.15, "PBEsol": 1.16, "RPBE": 1.01}}, "along [001]": {"migration_barrier_eV": {"r²SCAN": 1.3, "PBEsol": 1.21, "RPBE": 1.12}}, "along [1-30]": {"migration_barrier_eV": {"r²SCAN": 2.36, "PBEsol": 2.21, "RPBE": 2.01}}, "segregation_energy_eV_negative_if_bound": {"r²SCAN": -1.77, "PBEsol": -1.69, "RPBE": -1.45}, "easiest_top_over_the_lowest_state_in_the_perfect_crystal_eV": {"r²SCAN": -0.47, "PBEsol": -0.48, "RPBE": -0.33}, "easiest_direction_less_the_perfect_crystal_eV": {"r²SCAN": 0.15, "PBEsol": 0.05, "RPBE": 0.12}, "agreement": "In r²SCAN and RPBE the migration barrier is higher along the boundary. In PBEsol the difference is within 0.05 eV of zero. They span 0.10 eV, or 67% of the largest.", "with_the_segregation_energy_counted": {"about": "That difference plus the segregation energy is the change in the activation energy of the flux that this defect carries, while it's dilute and in equilibrium with the perfect crystal. A strongly bound one soon fills its sites, and then gains less. Another defect may carry more.", "easiest_direction_less_the_perfect_crystal_eV": {"r²SCAN": -1.62, "PBEsol": -1.64, "RPBE": -1.34}, "agreement": "The methods agree on the sign. In r²SCAN, PBEsol and RPBE that flux has a lower activation energy along the boundary. They span 0.30 eV, or 18% of the largest."}, "log10_rates": {"about": "The common logarithm of (kT/h) exp(−E/kT), per second, with that migration barrier as E. The prefactor is assumed, and entropies and correlation are left out, so it may be off by a few powers of ten. It's for a defect that is already there.", "at_100_C": {"easiest direction": {"r²SCAN": -4.7, "PBEsol": -3.5, "RPBE": -2.2, "spread": 2.5}, "perfect crystal": {"r²SCAN": -2.6, "PBEsol": -2.8, "RPBE": -0.8, "spread": 2.0}}, "at_400_C": {"easiest direction": {"r²SCAN": 3.4, "PBEsol": 4.1, "RPBE": 4.8, "spread": 1.4}, "perfect crystal": {"r²SCAN": 4.5, "PBEsol": 4.5, "RPBE": 5.6, "spread": 1.1}}}}, "structures": {"of": "Cu in place of Al, with one Al vacancy, at the boundary, relaxed in r²SCAN", "cell_A": [[8.1732, 0.0, 0.0], [4.0866, 12.923, 0.0], [0.0, 0.0, 29.1493]], "boundary_at_z_A": 14.57, "symbols": "Sc Sc Sc Sc Sc Sc Al Al Al Al Al Al Al Al Al Al Al Al Al Al Al Al Al Al Sc Sc Sc Sc Sc Sc Sc Sc Sc Sc Sc Sc Sc Sc Sc Sc Sc Sc Sc Sc Sc Sc Sc Sc Sc Sc Sc Sc Sc Sc Sc Sc Sc Sc Sc Sc Sc Sc Al Al Al Al Al Al Al Al Al Al Al Al Al Al Al Al Al Al Al Al Al Al Al Al Al Al Al Al Al Al Al Al Al Al Al Al Al Al Al Al Al Al Al Al Al Al Al Al Al Al Al Al Al Al Al Al Al Al Al Al Al Al Al Al Al Al Al Al Al Al Al Al Al Al Al Al Al Al Al Al Al Al Al Al Al Al Al Al Al Al Al Al Al Al Al Al Al Al Al Al Al Al Al Al Al Al Al Al Al Al Al Al Cu", "lowest_form_A": [[3.06, 11.27, 1.95], [1.02, 10.69, 28.38], [1.02, 3.98, 28.72], [7.15, 11.27, 1.95], [5.11, 10.69, 28.38], [5.11, 3.98, 28.72], [3.06, 8.68, 0.65], [3.06, 2.18, 0.86], [1.02, 6.67, 1.2], [1.02, 0.28, 1.24], [3.06, 4.71, 1.86], [3.06, 8.88, 27.26], [3.06, 2.26, 27.37], [3.06, 12.73, 28.6], [3.06, 6.12, 28.77], [7.15, 8.68, 0.65], [7.15, 2.18, 0.86], [5.11, 6.67, 1.2], [5.11, 0.28, 1.24], [7.15, 4.71, 1.86], [7.15, 8.88, 27.26], [7.15, 2.26, 27.37], [7.15, 12.73, 28.6], [7.15, 6.12, 28.77], [3.06, 7.35, 3.22], [3.07, 3.5, 4.55], [3.06, 12.52, 5.81], [3.06, 8.63, 7.12], [3.06, 4.76, 8.44], [3.06, 0.85, 9.71], [3.06, 9.92, 10.94], [3.07, 6.0, 12.41], [3.06, 2.17, 13.83], [3.04, 8.97, 14.14], [1.02, 1.68, 16.5], [1.02, 5.62, 17.77], [1.02, 9.45, 19.1], [1.02, 0.41, 20.33], [1.02, 4.29, 21.66], [1.02, 8.16, 22.98], [1.02, 12.05, 24.24], [1.02, 2.98, 25.48], [1.02, 6.9, 26.94], [7.15, 7.35, 3.22], [7.15, 3.5, 4.55], [7.15, 12.52, 5.81], [7.15, 8.63, 7.12], [7.15, 4.76, 8.44], [7.15, 0.85, 9.71], [7.16, 9.92, 10.94], [7.14, 6.0, 12.41], [7.16, 2.17, 13.83], [7.18, 8.97, 14.14], [5.11, 1.7, 16.51], [5.11, 5.63, 17.76], [5.11, 9.45, 19.08], [5.11, 0.41, 20.35], [5.11, 4.29, 21.66], [5.11, 8.16, 22.98], [5.11, 12.05, 24.23], [5.11, 2.98, 25.48], [5.11, 6.9, 26.94], [1.02, 9.31, 2.44], [1.02, 2.92, 2.51], [3.06, 0.91, 3.26], [1.02, 11.9, 3.86], [1.02, 5.42, 3.86], [3.06, 9.94, 4.5], [1.02, 8.0, 5.16], [1.02, 1.55, 5.18], [3.06, 6.06, 5.83], [1.02, 10.58, 6.45], [1.02, 4.13, 6.49], [3.07, 2.18, 7.14], [1.02, 0.24, 7.76], [1.02, 6.7, 7.76], [3.06, 11.22, 8.4], [1.02, 9.26, 9.07], [1.02, 2.81, 9.1], [3.06, 7.33, 9.77], [1.02, 11.86, 10.35], [1.02, 5.44, 10.39], [3.06, 3.4, 11.04], [1.02, 1.45, 11.72], [1.02, 8.04, 11.79], [3.07, 12.42, 12.38], [1.02, 3.99, 12.7], [1.02, 10.64, 12.9], [1.02, 0.05, 14.14], [1.02, 6.82, 14.22], [1.02, 4.27, 15.22], [3.07, 6.3, 15.78], [3.04, 12.6, 15.83], [1.02, 8.33, 16.4], [3.06, 3.65, 16.99], [3.07, 10.09, 17.02], [1.02, 12.03, 17.79], [3.06, 1.04, 18.4], [3.06, 7.57, 18.36], [1.02, 3.01, 19.04], [3.06, 4.95, 19.7], [3.07, 11.39, 19.68], [1.02, 6.88, 20.36], [3.06, 2.36, 20.98], [3.06, 8.81, 21.02], [1.02, 10.74, 21.66], [3.07, 12.68, 22.28], [3.06, 6.23, 22.3], [1.02, 1.7, 22.92], [3.06, 3.65, 23.6], [3.06, 10.1, 23.62], [1.02, 5.58, 24.3], [3.07, 1.04, 24.86], [3.07, 7.47, 24.93], [1.02, 9.49, 25.58], [3.06, 11.41, 26.22], [3.06, 4.87, 26.33], [1.02, 0.45, 26.89], [5.11, 9.31, 2.44], [5.11, 2.92, 2.51], [7.15, 0.91, 3.27], [5.11, 11.9, 3.86], [5.11, 5.42, 3.86], [7.15, 9.94, 4.5], [5.11, 8.0, 5.16], [5.11, 1.55, 5.17], [7.15, 6.06, 5.83], [5.11, 10.58, 6.45], [5.11, 4.13, 6.49], [7.15, 2.18, 7.14], [5.11, 0.24, 7.76], [5.11, 6.7, 7.76], [7.15, 11.22, 8.4], [5.11, 9.26, 9.07], [5.11, 2.81, 9.1], [7.15, 7.33, 9.77], [5.11, 11.85, 10.36], [5.11, 5.43, 10.39], [7.15, 3.4, 11.04], [5.11, 1.46, 11.7], [5.11, 8.04, 11.79], [7.15, 12.42, 12.37], [5.11, 3.98, 12.7], [5.11, 10.62, 12.86], [5.11, 0.11, 14.11], [5.11, 6.88, 14.23], [5.11, 4.3, 15.21], [5.11, 8.39, 16.38], [7.15, 6.3, 15.78], [7.17, 12.6, 15.83], [7.15, 3.65, 16.99], [7.14, 10.09, 17.02], [5.11, 11.97, 17.67], [7.15, 1.04, 18.4], [7.15, 7.57, 18.36], [5.11, 3.02, 19.04], [7.15, 4.95, 19.7], [7.15, 11.39, 19.68], [5.11, 6.88, 20.36], [7.15, 2.35, 20.98], [7.15, 8.81, 21.02], [5.11, 10.75, 21.66], [7.15, 12.68, 22.28], [7.15, 6.23, 22.3], [5.11, 1.7, 22.93], [7.15, 3.65, 23.6], [7.15, 10.1, 23.62], [5.11, 5.58, 24.3], [7.15, 1.04, 24.86], [7.15, 7.47, 24.93], [5.11, 9.49, 25.58], [7.15, 11.41, 26.22], [7.15, 4.87, 26.33], [5.11, 0.45, 26.89], [1.02, 10.8, 15.54]], "top_of_the_easiest_route_A": [[3.06, 11.27, 1.95], [1.02, 10.69, 28.38], [1.02, 3.98, 28.72], [7.15, 11.27, 1.95], [5.11, 10.69, 28.38], [5.11, 3.98, 28.72], [3.06, 8.68, 0.65], [3.06, 2.18, 0.86], [1.02, 6.67, 1.2], [1.02, 0.28, 1.24], [3.06, 4.71, 1.86], [3.06, 8.88, 27.26], [3.06, 2.26, 27.37], [3.06, 12.73, 28.6], [3.06, 6.12, 28.77], [7.15, 8.68, 0.65], [7.15, 2.18, 0.86], [5.11, 6.67, 1.2], [5.11, 0.28, 1.24], [7.15, 4.71, 1.86], [7.15, 8.88, 27.26], [7.15, 2.26, 27.37], [7.15, 12.73, 28.6], [7.15, 6.12, 28.77], [3.06, 7.34, 3.22], [3.07, 3.49, 4.55], [3.06, 12.51, 5.81], [3.06, 8.62, 7.12], [3.06, 4.73, 8.44], [3.06, 0.83, 9.73], [3.06, 9.89, 10.92], [3.07, 5.96, 12.4], [3.07, 2.17, 13.84], [3.1, 8.71, 14.02], [1.05, 1.74, 16.54], [1.02, 5.64, 17.77], [1.03, 9.47, 19.07], [1.02, 0.43, 20.35], [1.02, 4.32, 21.67], [1.02, 8.18, 22.97], [1.02, 12.06, 24.23], [1.02, 2.98, 25.48], [1.02, 6.91, 26.94], [7.15, 7.34, 3.22], [7.15, 3.49, 4.55], [7.15, 12.51, 5.81], [7.15, 8.62, 7.12], [7.15, 4.73, 8.44], [7.15, 0.84, 9.72], [7.14, 9.9, 10.94], [7.16, 5.96, 12.39], [7.15, 2.19, 13.84], [7.15, 8.94, 14.12], [5.07, 1.74, 16.55], [5.11, 5.63, 17.77], [5.1, 9.47, 19.06], [5.11, 0.43, 20.34], [5.11, 4.32, 21.67], [5.11, 8.18, 22.97], [5.11, 12.06, 24.23], [5.11, 2.98, 25.48], [5.11, 6.91, 26.94], [1.02, 9.3, 2.44], [1.02, 2.91, 2.51], [3.07, 0.91, 3.27], [1.02, 11.89, 3.86], [1.02, 5.41, 3.86], [3.06, 9.93, 4.5], [1.02, 7.99, 5.16], [1.02, 1.54, 5.18], [3.06, 6.05, 5.83], [1.02, 10.56, 6.45], [1.02, 4.11, 6.49], [3.06, 2.16, 7.14], [1.02, 0.22, 7.77], [1.02, 6.68, 7.76], [3.06, 11.2, 8.4], [1.01, 9.24, 9.06], [1.02, 2.79, 9.1], [3.07, 7.3, 9.76], [1.02, 11.84, 10.36], [1.02, 5.4, 10.38], [3.06, 3.37, 11.04], [1.02, 1.43, 11.73], [1.01, 7.98, 11.76], [3.05, 12.41, 12.39], [1.02, 3.97, 12.7], [0.99, 10.57, 12.8], [1.0, 0.08, 14.17], [1.0, 6.81, 14.23], [1.02, 4.28, 15.22], [3.07, 6.28, 15.78], [3.1, 12.86, 15.99], [1.04, 8.42, 16.35], [3.07, 3.69, 17.01], [3.09, 10.15, 16.93], [1.01, 12.0, 17.68], [3.06, 1.06, 18.43], [3.07, 7.6, 18.32], [1.03, 3.04, 19.06], [3.07, 4.98, 19.71], [3.06, 11.42, 19.66], [1.02, 6.91, 20.36], [3.06, 2.37, 21.0], [3.07, 8.83, 21.0], [1.02, 10.76, 21.65], [3.06, 12.69, 22.28], [3.07, 6.25, 22.3], [1.02, 1.71, 22.93], [3.07, 3.66, 23.61], [3.07, 10.11, 23.62], [1.02, 5.6, 24.31], [3.07, 1.05, 24.87], [3.07, 7.48, 24.92], [1.02, 9.5, 25.58], [3.06, 11.41, 26.22], [3.06, 4.88, 26.33], [1.02, 0.45, 26.89], [5.11, 9.3, 2.44], [5.11, 2.91, 2.51], [7.15, 0.91, 3.27], [5.11, 11.89, 3.86], [5.11, 5.41, 3.86], [7.15, 9.93, 4.5], [5.11, 7.99, 5.16], [5.11, 1.54, 5.18], [7.15, 6.05, 5.83], [5.11, 10.56, 6.45], [5.11, 4.11, 6.49], [7.15, 2.16, 7.14], [5.11, 0.23, 7.76], [5.11, 6.68, 7.76], [7.15, 11.2, 8.4], [5.11, 9.24, 9.06], [5.11, 2.79, 9.1], [7.15, 7.3, 9.76], [5.1, 11.83, 10.38], [5.11, 5.41, 10.38], [7.15, 3.38, 11.04], [5.11, 1.43, 11.72], [5.11, 8.0, 11.77], [7.12, 12.38, 12.42], [5.11, 3.97, 12.7], [5.05, 10.6, 12.92], [5.09, 0.12, 14.16], [5.15, 6.78, 14.22], [5.12, 4.27, 15.23], [5.12, 8.36, 16.36], [7.16, 6.3, 15.81], [7.14, 12.64, 15.87], [7.15, 3.67, 17.01], [7.15, 10.12, 16.98], [5.11, 12.02, 17.71], [7.15, 1.11, 18.45], [7.15, 7.59, 18.36], [5.11, 3.04, 19.06], [7.15, 4.97, 19.7], [7.15, 11.4, 19.67], [5.11, 6.91, 20.36], [7.15, 2.38, 21.01], [7.15, 8.83, 21.01], [5.11, 10.76, 21.65], [7.15, 12.69, 22.28], [7.15, 6.25, 22.3], [5.11, 1.71, 22.93], [7.15, 3.67, 23.61], [7.15, 10.11, 23.62], [5.11, 5.6, 24.31], [7.15, 1.05, 24.87], [7.15, 7.48, 24.92], [5.11, 9.5, 25.58], [7.15, 11.41, 26.22], [7.15, 4.88, 26.33], [5.11, 0.45, 26.89], [2.36, 11.04, 14.7]]}, "run_times": ["search for forms and paths on the learned potential PET-MAD (175 atoms): 3,866 s on 16 vCPUs (Intel Xeon).", "r²SCAN relaxations of forms, paths and saddles in the DFT code, 70 runs (107 to 175 atoms): 128 to 1,619 s each on 8 vCPUs (AMD EPYC, AMD EPYC 9755, Intel Xeon, Intel Xeon 6975P-C, Intel Xeon Platinum 8259CL, Intel Xeon Platinum 8488C).", "search for forms and paths on the learned potential PET-MAD, 13 runs (107 to 175 atoms): 4 to 928 s each on 8 vCPUs (AMD EPYC, Intel Xeon).", "r²SCAN single point, with a search for lower electronic states, in the DFT code, 11 runs (175 to 176 atoms): 44 to 51 s each on one H100.", "PBEsol stresses of the perfect crystal, for its lattice, in the DFT code (4 atoms): 5 s on 16 vCPUs (AMD EPYC).", "PBEsol single point, with a search for lower electronic states, in the DFT code, 5 runs (175 to 176 atoms): 23 to 34 s each on one H100.", "RPBE stresses of the perfect crystal, for its lattice, in the DFT code (4 atoms): 5 s on 16 vCPUs (AMD EPYC).", "RPBE single point, with a search for lower electronic states, in the DFT code, 5 runs (175 to 176 atoms): 22 to 34 s each on one H100.", "r²SCAN single point, with a search for lower electronic states, in the DFT code, 10 runs (107 to 108 atoms): 331 to 480 s each on 8 vCPUs (AMD EPYC 9755, Intel Xeon, Intel Xeon 6975P-C).", "PBEsol single point, with a search for lower electronic states, in the DFT code, 5 runs (107 to 108 atoms): 73 to 132 s each on 8 vCPUs (AMD EPYC, AMD EPYC 9755, Intel Xeon).", "RPBE single point, with a search for lower electronic states, in the DFT code, 5 runs (107 to 108 atoms): 82 to 146 s each on 8 vCPUs (AMD EPYC, AMD EPYC 9755, Intel Xeon)."]}